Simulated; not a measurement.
{"property": "nucleation of a metal on a surface: a small cluster, flat against heaped", "metal": "Pt", "atoms": 2, "substrate": "W(110)", "series": ["Pt clusters on W(110), by the number of atoms", "Clusters of 2 atoms on W(110), by the metal", "Clusters of 2 Pt atoms, by the substrate"], "slab": "The slab was cut from the bulk crystal, and its lowest 48 atoms are held. Its cell has 96 atoms.", "method": "Plane-wave PAW DFT, with a dipole correction, a 3×3 k-mesh and 0.15 eV of Gaussian smearing, from which the energies are extrapolated to none. r²SCAN+rVV10 (cutoff 570 eV) chose the structures. RPBE (420 eV) and PBEsol (420 eV) relaxed those again wherever they give a value, with no wider search. Each of these has its own lattice constant. In the DFT code each final energy had a search for lower electronic states with collinear spins, which doesn't try every magnetic order. There is no spin–orbit, zero-point or thermal term, and no vibrations were calculated. The free atom is in each method's lowest state, which needn't be the real atom's.", "search": "The learned potentials PET-MAD-S v1.6.0 and PET-OMat-S v1.0.0 (with D3) relaxed 200 random, grown and altered starts, and any that split or came within 4.3 Å of its periodic image was dropped. r²SCAN+rVV10 at 450 eV on a 2×2 k-mesh shifted off Γ began to relax 10 of their low structures, and went on with 6, of which 4 had the full settings. A potential also chose some of the relaxations' steps, but every structure here ends on DFT's own forces (at most 0.06 eV/Å, or 0.08 in the other relaxed methods).", "definitions": "A cluster is heaped if an atom sits on top of others, or stands over 1.2 Å above one and clearly further from the slab, so an upright one counts. Any other is called flat, and can be tilted, puckered or even three-dimensional. Either may be a saddle. One under which a bond of the slab has parted counts apart, as reacted. Reactions, alloying and defects weren't searched for. But for their difference, the energies are of the lower of flat and heaped, and a positive binding is a gain.", "known_errors": "This method missed our own marks against measurements. In r²SCAN+rVV10, dimers' binding on metals had a median error of 47% (0.09 eV; always guessing the measured median gives 34%), too strong in 6 of 14, with the right sign in 10 of 11 changes over 0.1 eV. Lone atoms' binding, nearly all on metals, had a median error of 26% (0.53 eV; always guessing the measured median gives 15%), too strong in 21 of 26, with the right sign in 48 of 62 changes over 0.1 eV. Whether the flat cluster of six is the lower gave the observed wetting in 50 of 59 pairs, and wrongly said 'wets' in 9 and 'does not wet' in 0, while guessing that metals alone are wetted gets 50. No nitride, silica or passivated face was among these. A search of twice the effort from another seed, on 25 random pairs of this sort, ended over 0.1 eV lower for 8 of 129 structures and as much higher for 1 (by at most 1.2 eV, or 11% of that one's binding against free atoms). It found 6 forms that the first hadn't, and missed 3. With a denser mesh (and a metal one layer thicker) or a wider sheet, the binding per atom of 12 clusters of four against free atoms moved by at most 0.09 eV (2%). Heaped less flat moved by at most 0.11 eV (10% of its mean size), but for one case whose new search missed the lowest heap, by 2.0 eV.", "doubts": ["Some of these results are doubtful; see the notes after them."], "energies_eV": {"heaped less flat, for the whole cluster (positive if flat is lower)": {"r²SCAN+rVV10": 4.0, "RPBE": 3.3, "PBEsol": 3.9}, "binding per atom, against lone adatoms": {"r²SCAN+rVV10": 0.04, "RPBE": -0.01, "PBEsol": 0.05}, "binding of the last atom, against a lone adatom": {"r²SCAN+rVV10": 0.07, "RPBE": -0.03, "PBEsol": 0.1}, "energy per atom over the bulk metal": {"r²SCAN+rVV10": -0.81, "RPBE": -1.04, "PBEsol": -0.73}, "binding per atom, against free atoms": {"r²SCAN+rVV10": 6.92, "RPBE": 5.87, "PBEsol": 7.14}}, "agreement_on_the_sign": {"heaped less flat, for the whole cluster (positive if flat is lower)": "all 3 methods agree", "binding per atom, against lone adatoms": "too close to tell, as a value is within 0.04 eV of zero"}, "structures_in_r²SCAN+rVV10": {"surface_cell_ang": [[10.95, -7.74], [7.3, 10.33]], "flat": {"shape": "a line", "raised_atoms": 0, "distances_between_neighbours_ang": [2.88], "each_atom's_nearest_in_the_slab_ang": ["W 2.52, W 2.54, W 2.82", "W 2.52, W 2.54, W 2.85"], "heights_over_the_clean_slab's_highest_atom_but_H_ang": [1.92, 1.91], "largest_move_of_a_slab_atom_but_H_ang": 0.13, "bader_charge_e": -1.55, "atoms'_Hirshfeld_moments_muB": [0.0, 0.0], "moment_of_the_cell_muB": 0.0, "work_function_eV": 4.79, "binding_within_the_cluster_lifted_off_and_frozen_eV": 2.13, "binding_of_that_frozen_cluster_to_the_slab_eV": 11.7, "distance_to_its_periodic_image_ang": 11.2, "atoms_from_its_middle_ang": ["Pt -0.48 1.35 0.00", "Pt 0.48 -1.35 0.00"], "nearest_slab_atoms_ang": ["W -0.50 -2.69 -1.89", "W 0.53 2.66 -1.89", "W 1.44 0.09 -1.86", "W -1.40 -0.12 -1.86", "W -2.25 2.54 -1.85", "W 2.28 -2.58 -1.85"]}, "heaped": {"shape": "a line", "raised_atoms": 1, "distances_between_neighbours_ang": [2.33], "each_atom's_nearest_in_the_slab_ang": ["W 4.51", "W 2.50, W 2.50, W 2.87, W 2.87"], "heights_over_the_clean_slab's_highest_atom_but_H_ang": [4.23, 1.9], "largest_move_of_a_slab_atom_but_H_ang": 0.08, "bader_charge_e": -1.04, "atoms'_Hirshfeld_moments_muB": [0.0, 0.0], "moment_of_the_cell_muB": 0.0, "work_function_eV": 5.21, "binding_within_the_cluster_lifted_off_and_frozen_eV": 3.69, "binding_of_that_frozen_cluster_to_the_slab_eV": 6.14, "distance_to_its_periodic_image_ang": 12.6, "atoms_from_its_middle_ang": ["Pt 0.01 0.01 1.16", "Pt -0.01 -0.01 -1.16"], "nearest_slab_atoms_ang": ["W 0.95 1.34 -3.04", "W -0.97 -1.36 -3.04", "W 1.80 -1.29 -3.00", "W -1.81 1.27 -3.00"]}}, "lone_adatom": {"binding_against_the_free_atom_eV": {"r²SCAN+rVV10": 6.88, "RPBE": 5.88, "PBEsol": 7.09}, "in_r²SCAN+rVV10": {"each_atom's_nearest_in_the_slab_ang": ["W 2.52, W 2.52, W 2.89"], "heights_over_the_clean_slab's_highest_atom_but_H_ang": [1.91], "largest_move_of_a_slab_atom_but_H_ang": 0.09, "bader_charge_e": -0.8, "atoms'_Hirshfeld_moments_muB": [0.0], "moment_of_the_cell_muB": 0.0, "work_function_eV": 4.83}}, "free_atom's_unpaired_electrons": {"r²SCAN+rVV10": 2.0, "RPBE": 2.0, "PBEsol": 2.0}, "bulk_metal_cohesive_energy_eV": {"r²SCAN+rVV10": 6.11, "RPBE": 4.83, "PBEsol": 6.41}, "clean_slab_in_r²SCAN+rVV10": {"work_function_eV": 4.98}, "notes_on_the_results": {"doubts": ["The program questioned the state or energy of the free atom in PBEsol (fractionally_occupied_shell)."]}, "run_times": ["search for a cluster's structures on the learned potential PET-MAD-S v1.6.0, 2 runs (97 to 98 atoms): 114 to 205 s each on 8 vCPUs (AMD EPYC, Intel Xeon).", "search for a cluster's structures on the learned potential PET-OMat-S v1.0.0, 2 runs (97 to 98 atoms): 108 to 593 s each on 8 vCPUs (AMD EPYC).", "r²SCAN+rVV10 points of a first look at a cluster (first steps chosen on PET-MAD-S v1.6.0, corrected to them), in the DFT code, 5 runs (97 to 98 atoms): 141 to 162 s each on 8 vCPUs (AMD EPYC).", "r²SCAN+rVV10 points of a first look at a cluster (first steps chosen on PET-OMat-S v1.0.0, corrected to them), in the DFT code, 8 runs (97 to 98 atoms): 136 to 229 s each on 8 vCPUs (AMD EPYC).", "r²SCAN+rVV10 points that relax a cluster (first steps chosen on PET-MAD-S v1.6.0, corrected to them), in the DFT code (98 atoms): 135 s on 8 vCPUs (AMD EPYC).", "r²SCAN+rVV10 points that relax a cluster (first steps chosen on PET-OMat-S v1.0.0, corrected to them), in the DFT code, 3 runs (97 to 98 atoms): 131 to 1,599 s each on 8 vCPUs (AMD EPYC).", "r²SCAN+rVV10 points that relax a cluster, with the search for lower states (first steps chosen on PET-MAD-S v1.6.0, corrected to them), in the DFT code, 2 runs (98 atoms): 808 to 827 s each on 32 vCPUs (AMD EPYC).", "r²SCAN+rVV10 points that relax a cluster, with the search for lower states (first steps chosen on PET-OMat-S v1.0.0, corrected to them), in the DFT code, 3 runs (97 to 98 atoms): 586 to 1,063 s each on 32 vCPUs (AMD EPYC).", "RPBE points that relax a cluster, with the search for lower states (first steps chosen on PET-MAD-S v1.6.0, corrected to them), in the DFT code, 2 runs (98 atoms): 169 to 407 s each on 32 vCPUs (AMD EPYC).", "PBEsol points that relax a cluster, with the search for lower states (first steps chosen on PET-MAD-S v1.6.0, corrected to them), in the DFT code, 2 runs (98 atoms): 149 to 180 s each on 32 vCPUs (AMD EPYC).", "r²SCAN+rVV10 single points of a cluster lifted off its slab, with the search for lower states, in the DFT code, 2 runs (2 atoms): 49 to 139 s each on 8 vCPUs (AMD EPYC).", "r²SCAN+rVV10 relaxation of a bulk metal in the DFT code, 2 runs (1 atoms): 9 to 10 s each on 8 vCPUs (AMD EPYC).", "r²SCAN+rVV10 relaxation of a clean slab (96 atoms): 824 s on 16 vCPUs (AMD EPYC).", "test of whether clusters break a slab's bonds, on the learned potential PET-MAD-S v1.6.0 (100 atoms): 123 s on 4 vCPUs (AMD EPYC).", "test of whether clusters break a slab's bonds, on the learned potential PET-OMat-S v1.0.0 (100 atoms): 89 s on 4 vCPUs (AMD EPYC).", "RPBE relaxation of a bulk metal in the DFT code, 2 runs (1 atoms): 7 to 8 s each on 8 vCPUs (AMD EPYC).", "RPBE relaxation of a clean slab, 2 runs (96 atoms): 51 to 426 s each on 16 vCPUs (AMD EPYC).", "RPBE points that relax a cluster, with the search for lower states (first steps chosen on PET-OMat-S v1.0.0, corrected to them), in the DFT code (97 atoms): 190 s on 32 vCPUs (AMD EPYC).", "PBEsol relaxation of a bulk metal in the DFT code, 2 runs (1 atoms): 7 to 8 s each on 8 vCPUs (AMD EPYC).", "PBEsol relaxation of a clean slab, 2 runs (96 atoms): 50 to 368 s each on 16 vCPUs (AMD EPYC).", "PBEsol points that relax a cluster, with the search for lower states (first steps chosen on PET-OMat-S v1.0.0, corrected to them), in the DFT code (97 atoms): 145 s on 32 vCPUs (AMD EPYC).", "r²SCAN+rVV10 single point of a clean slab, with the search for lower states, in the DFT code (96 atoms): 1,220 s on 16 vCPUs (AMD EPYC).", "r²SCAN+rVV10 states of a free atom in the DFT code (1 atoms): 323 s on 8 vCPUs (AMD EPYC).", "RPBE single point of a clean slab, with the search for lower states, in the DFT code (96 atoms): 435 s on 16 vCPUs (AMD EPYC).", "RPBE states of a free atom in the DFT code (1 atoms): 24 s on 8 vCPUs (AMD EPYC).", "PBEsol single point of a clean slab, with the search for lower states, in the DFT code (96 atoms): 374 s on 16 vCPUs (AMD EPYC).", "PBEsol states of a free atom in the DFT code (1 atoms): 16 s on 8 vCPUs (AMD EPYC)."]}